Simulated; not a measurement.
{"material": "P6₃/mmc AuSn(0001) on P6₃/mmc BN(0001)", "family": "metals on semiconductors and insulators", "design": {"substrate": "BN", "film": "AuSn", "fit": 1}, "method": "One abrupt interface between two stoichiometric slabs in vacuum, at 0 K, with the film strained to the substrate. Each crystal was relaxed beforehand in r²SCAN+rVV10 in VASP. The learned potential PET-MAD ranked its faces and endings, and with D3 chose the arrangement, and but for a ferromagnet set the film's thinning and inner displacements and each slab's far face, which DFT holds as they are. r²SCAN+rVV10 in our DFT code (PAW, 480 eV, dipole correction) relaxed up to 6 Å on each side of the interface, and the same atoms of each slab alone, for up to three pairs of endings. The values are those of the pair with the highest work of separation less what its two cuts cost in the potential. Band edges are those of the unstrained bulk crystals in HSE06, plus any spin–orbit shift from r²SCAN in VASP, lined up by the atoms' potentials in each slab's middle, and followed to the interface along any field there.", "check_against_measurements": {"summary": "The barriers were compared with published measurements on 249 pairs, whatever face was measured and with a pair's two barriers related by its measured gap, and were 0.45 eV off for electrons and 0.53 for holes (root mean square), with the largest misses on wide gaps. Their differences between two substrates under one metal beat predicting none, though for electrons only narrowly without the gaps of over 5 eV, but those between two metals on one substrate didn't: they were 0.44 eV off against 0.38, though 70% of those measured at 0.2 eV or more had the right sign. The works were compared with those of 62 pairs, mostly from liquid drops on ceramics or glass and then raised by 28% (the median by which the solid metals' calculated surface energies exceed their liquids' measured surface tensions), and were 0.76 J/m² too high on average, most of all on nitrides, SiC and diamond, and their differences were worse than predicting none (1.04 against 0.54 J/m²). The dipole is unchecked. Where two metals' barriers were calculated to differ by 0.65 eV or more, the measured difference was typically a third of that, so a ranking of metals is the calculation's, and may not hold in real contacts. The 25 electron barriers that were calculated at 0.6 eV or less, with 1.5 eV or more for holes, were 0.5 eV too low on average. About a fifth of the library was added after this comparison: most of its magnets, ordered alloys and semimetals, every crystal of over 24 atoms, and those with Pr, Nd or a noble gas. Eleven electron barriers with those metals, seven of them Cr's, were then 0.77 eV off, or 0.43 without Cr on BN, which was 2.2 eV too low. Three more were stopped unfinished.", "properties": {"electron barrier": {"bar": "missed, with an error in a change of substrate of 0.63 eV, against a bar of 0.40 and 1.31 for predicting no change", "least_change_taken_as_resolved": "0.65 eV"}, "hole barrier": {"bar": "missed, with an error in a change of substrate of 0.80 eV, against a bar of 0.40 and 1.71 for predicting no change", "least_change_taken_as_resolved": "0.8 eV"}}, "failed": {"a barrier's change between two metals on one substrate": "an error of 0.44 eV, against a bar of 0.40 and 0.38 for predicting no change", "work of separation": "an error in a change of 1.04 J/m², against a bar of 0.45 and 0.54 for predicting no change"}}, "known_limit": "Against measurements of liquid metals on crystals with a gap, this method's works of separation did worse than predicting no change. They are those of ideal, clean faces, and can be many times the measured ones, above all on diamond, SiC and nitrides. Where a line on other endings gives only their values, their warnings weren't printed. Such an ending may have a field, charge in its bands, next to no gap or rearranged atoms, as about half of those in a test of junctions did.", "warnings": ["Nothing tests whether the two crystals would react, or whether this interface could be grown. Other faces, endings or oxygen contents can give very different values."], "substrate": {"formula": "BN", "space_group": "P6_3/mmc", "lattice_lengths_A": [2.502, 2.502, 6.471], "face": "(0001)", "cells_in_the_ending": 1, "outer_planes_before_relaxing": "BN, BN at 3.2 Å", "hse06_gap_eV": 5.52, "spin_orbit_coupling_included": false, "bare_ionisation_energy_eV": 6.59, "bare_electron_affinity_eV": 1.07}, "film": {"formula": "AuSn", "space_group": "P6_3/mmc", "lattice_lengths_A": [4.334, 4.334, 5.586], "face": "(0001)", "cells_in_the_ending": 1, "outer_planes_before_relaxing": "Au, Sn at 1.4 Å, Au at 2.8 Å", "bare_work_function_eV": 4.73}, "fit": "1 cell of AuSn(0001) on 3 of BN(0001), with [2-1-10] along [1-100], in 16.3 Å² and 46 atoms; the film is strained by +0.0% and +0.0% in the plane and +0.3% along its normal", "values": {"electron_barrier_eV": 2.86, "hole_barrier_eV": 2.66, "work_of_separation_J_per_m2": 0.44, "shortest_distance_across_A": 3.05, "interface_dipole_eV": 0.8}, "standard_errors": {}, "definitions": {"electron_barrier_eV": "The substrate's conduction edge less the Fermi level.", "hole_barrier_eV": "The Fermi level less the substrate's valence edge.", "work_of_separation_J_per_m2": "The energy to part the interface into two relaxed slabs, with the film still strained.", "shortest_distance_across_A": "The shortest distance between an atom of the substrate and one of the film.", "interface_dipole_eV": "How far joining raises the film's levels against the substrate's, from where a common vacuum level puts them."}, "search": ["the learned potential PET-MAD, with D3's dispersion, relaxed 32 placings of 2 pairs of endings, and has a work of separation of 0.41 J/m² for this one", "BN ends, before relaxing and in one cell of its face, in BN, BN at 3.2 Å", "AuSn ends, before relaxing and in one cell of its face, in Au, Sn at 1.4 Å, Au at 2.8 Å"], "other_endings": ["in the same DFT with AuSn ending in Sn, Au at 1.4 Å, Sn at 2.8 Å, which ranks 0.14 J/m² behind: electron barrier 2.78 eV, hole barrier 2.74 eV, dipole +0.49 eV and work of separation 0.31 J/m²"], "bonding": "shortest distance across 3.05 Å (Au–B, the film's atom first); contacts within 1.17 times their covalent radii and 0.7 Å of both atoms' shortest: none", "structure": {"cell_A": [[0.0, 4.334, 0.0], [-3.753, -2.167, 0.0], [0.0, 0.0, 46.08]], "symbols": "B N B N B N B N B N B N B N B N B N B N B N B N B N B N B N B N B N B N Sn Au Sn Au Sn Au Sn Au Sn Au", "substrate_atoms": 36, "positions_from_the_learned_potential_A": [[-2.49, 1.44, 7.01], [-1.23, 0.72, 7.01], [-1.26, 0.71, 10.33], [-2.51, 1.44, 10.33], [-2.5, 1.44, 13.7], [-1.25, 0.72, 13.7], [-1.25, 0.72, 16.94], [-2.5, 1.44, 16.94], [-2.51, 1.4, 20.29], [-1.26, 0.68, 20.29], [-1.28, 0.65, 23.59], [-2.54, 1.37, 23.59], [-3.74, -0.72, 7.01], [-2.49, 2.89, 7.01], [-2.51, 2.88, 10.33], [-0.01, 1.44, 10.33], [-3.75, -0.72, 13.7], [-2.5, -1.44, 13.7], [-2.5, -1.44, 16.94], [-3.75, -0.72, 16.94], [-0.01, 1.4, 20.29], [-2.51, 2.84, 20.29], [-2.54, 2.82, 23.6], [-0.04, 1.37, 23.59], [-1.23, 3.61, 7.01], [-3.74, 0.72, 7.01], [-0.01, 2.88, 10.33], [-1.26, 3.6, 10.33], [-1.25, 3.61, 13.7], [0.0, 2.89, 13.7], [0.0, 2.89, 16.94], [-1.25, 3.61, 16.94], [-1.26, 3.56, 20.29], [-0.01, 2.84, 20.29], [-0.03, 2.82, 23.59], [-1.28, 3.54, 23.59], [-3.48, -0.22, 39.07], [-2.23, 1.95, 37.88], [-0.98, -0.22, 36.43], [-2.23, 1.94, 35.0], [-3.48, -0.23, 33.59], [-2.23, 1.94, 32.19], [-0.95, -0.27, 30.77], [-2.17, 1.85, 29.4], [-0.1, 2.6, 27.67], [-2.64, 2.66, 26.62]], "relaxed_positions_A": [[-2.49, 1.44, 7.01], [-1.23, 0.72, 7.01], [-1.26, 0.71, 10.33], [-2.51, 1.44, 10.33], [-2.5, 1.44, 13.7], [-1.25, 0.72, 13.7], [-1.25, 0.72, 16.94], [-2.5, 1.44, 16.94], [-2.52, 1.4, 20.26], [-1.27, 0.68, 20.26], [-1.29, 0.66, 23.57], [-2.54, 1.39, 23.59], [-3.74, -0.72, 7.01], [-2.49, 2.89, 7.01], [-2.51, 2.88, 10.33], [-0.01, 1.44, 10.33], [-3.75, -0.72, 13.7], [-2.5, -1.44, 13.7], [-2.5, -1.44, 16.94], [-3.75, -0.72, 16.94], [-0.02, 1.4, 20.26], [-2.52, 2.85, 20.26], [-2.54, 2.83, 23.59], [-0.04, 1.39, 23.56], [-1.23, 3.61, 7.01], [-3.74, 0.72, 7.01], [-0.01, 2.88, 10.33], [-1.26, 3.6, 10.33], [-1.25, 3.61, 13.7], [0.0, 2.89, 13.7], [0.0, 2.89, 16.94], [-1.25, 3.61, 16.94], [-1.27, 3.57, 20.26], [-0.02, 2.85, 20.26], [-0.04, 2.83, 23.57], [-1.29, 3.55, 23.57], [-3.48, -0.13, 39.01], [-2.23, 2.03, 37.82], [-0.98, -0.14, 36.37], [-2.23, 2.03, 34.94], [-3.48, -0.14, 33.53], [-2.23, 2.03, 32.13], [-0.95, -0.27, 30.66], [-2.17, 1.83, 29.35], [-0.08, 2.52, 27.66], [-2.62, 2.59, 26.63]], "largest_force_eV_per_A": 0.019}, "run_times": ["structure search with the learned potential PET-MAD and D3 (46 atoms): 211 s on 16 vCPUs (AMD EPYC).", "r²SCAN+rVV10 potentials and edges of a bulk crystal in our DFT code (4 atoms): 3 s on 16 vCPUs (AMD EPYC).", "HSE06 band edges of a bulk crystal in our DFT code (4 atoms): 4 s on 16 vCPUs (AMD EPYC).", "r²SCAN+rVV10 relaxation of a slab in our DFT code, 5 runs (10 to 46 atoms): 24 to 104 s each on 16 vCPUs (Intel Xeon).", "r²SCAN+rVV10 single point of a slab in our DFT code, 5 runs (10 to 46 atoms): 13 to 112 s each on 16 vCPUs (AMD EPYC, Intel Xeon)."]}